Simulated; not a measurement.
{"series": "Paramagnetic pairs with Li on a site of Mg in rock-salt MgO, at the charge +1", "what_changes": "its partner (a small v is a vacancy)", "about": "These values are gathered from the members' own records, and the series may have further members that aren't given here. A pair of members is compared in the methods that have both. The methods disagree on it if two put it in opposite orders, each by more than any stated margin, and it's otherwise too close to tell if one is within that margin. Signs are counted likewise. A percentage is null where the mean size is within the margin. Agreement between methods doesn't show that they're right.", "quantities": [{"quantity": "the principal hyperfine coupling of ²⁵Mg, for the shell and along the axis where it's largest in HSE06, in MHz", "methods_and_checks": ["These are calculated by DFT in VASP, in HSE06, a dielectric-dependent PBE0, r²SCAN and PBEsol, all at HSE06's static structure, with no spin–orbit coupling. Even in the hybrids, a small isotropic part can be off by tens of per cent or more for that reason, as each record's tests on radicals show. Each cell has one k-point. For the same spin density a coupling goes as 1/S. Against measured couplings, HSE06's median error in size was 7% for nuclei other than transition-metal guests' own, which passed our check, and 39% for those, which missed it: d³ and d⁵ ions were too small, and the d⁷ and d⁸ ions of Co, Ni and Cu too large."], "members": [{"member": "Al_Mg, S = 1/2", "HSE06": 6.89, "DD-PBE0": 7.09, "r²SCAN": 4.13, "PBEsol": 2.68}, {"member": "B_Mg, S = 1/2", "HSE06": 7.13, "DD-PBE0": 6.73, "r²SCAN": 5.03, "PBEsol": 3.15}, {"member": "Ga_Mg, S = 1/2", "HSE06": 6.91, "DD-PBE0": 7.01, "r²SCAN": 4.17, "PBEsol": 2.68}, {"member": "N_O, S = 1/2", "note": "never the lowest charge", "HSE06": -4.53, "DD-PBE0": -4.64, "r²SCAN": -3.97, "PBEsol": -4.43}, {"member": "Sc_Mg, S = 1/2", "HSE06": 6.98, "DD-PBE0": 7.22, "r²SCAN": 4.05, "PBEsol": 2.65}], "agreement": {"margin": 1.0, "all methods": {"on_each_member's_sign": {"agree": 5, "disagree": 0}, "on_each_pair's_order": {"agree": 4, "disagree": 0, "too_close_to_tell": 6}}, "DD-PBE0 against HSE06": {"on_each_member's_sign": {"agree": 5, "disagree": 0}, "on_each_pair's_order": {"agree": 4, "disagree": 0, "too_close_to_tell": 6}, "mean_difference": 0.006, "mean_absolute_difference_as_percent_of_the_mean_size": 3.2, "mean_absolute_difference_in_changes_between_members_as_percent_of_their_mean_size": 6.8}, "r²SCAN against HSE06": {"on_each_member's_sign": {"agree": 5, "disagree": 0}, "on_each_pair's_order": {"agree": 4, "disagree": 0, "too_close_to_tell": 6}, "mean_difference": -1.99, "mean_absolute_difference_as_percent_of_the_mean_size": 34.2, "mean_absolute_difference_in_changes_between_members_as_percent_of_their_mean_size": 32.6}, "PBEsol against HSE06": {"on_each_member's_sign": {"agree": 5, "disagree": 0}, "on_each_pair's_order": {"agree": 4, "disagree": 0, "too_close_to_tell": 6}, "mean_difference": -3.33, "mean_absolute_difference_as_percent_of_the_mean_size": 51.9, "mean_absolute_difference_in_changes_between_members_as_percent_of_their_mean_size": 38.9}}}, {"quantity": "the principal hyperfine coupling of ¹⁷O, for the shell and along the axis where it's largest in HSE06, in MHz", "methods_and_checks": ["These are calculated by DFT in VASP, in HSE06, a dielectric-dependent PBE0, r²SCAN and PBEsol, all at HSE06's static structure, with no spin–orbit coupling. Even in the hybrids, a small isotropic part can be off by tens of per cent or more for that reason, as each record's tests on radicals show. Each cell has one k-point. For the same spin density a coupling goes as 1/S. Against measured couplings, HSE06's median error in size was 7% for nuclei other than transition-metal guests' own, which passed our check, and 39% for those, which missed it: d³ and d⁵ ions were too small, and the d⁷ and d⁸ ions of Co, Ni and Cu too large."], "members": [{"member": "Al_Mg, S = 1/2", "HSE06": -239.0, "DD-PBE0": -275.0, "r²SCAN": -183.0, "PBEsol": -112.0}, {"member": "B_Mg, S = 1/2", "HSE06": -270.0, "DD-PBE0": -296.0, "r²SCAN": -230.0, "PBEsol": -138.0}, {"member": "Ga_Mg, S = 1/2", "HSE06": -244.0, "DD-PBE0": -277.0, "r²SCAN": -188.0, "PBEsol": -115.0}, {"member": "N_O, S = 1/2", "note": "never the lowest charge", "HSE06": -68.4, "DD-PBE0": -69.6, "r²SCAN": -75.9, "PBEsol": -60.3}, {"member": "Sc_Mg, S = 1/2", "HSE06": -237.0, "DD-PBE0": -275.0, "r²SCAN": -177.0, "PBEsol": -108.0}], "agreement": {"margin": 1.0, "all methods": {"on_each_member's_sign": {"agree": 5, "disagree": 0}, "on_each_pair's_order": {"agree": 9, "disagree": 0, "too_close_to_tell": 1}}, "DD-PBE0 against HSE06": {"on_each_member's_sign": {"agree": 5, "disagree": 0}, "on_each_pair's_order": {"agree": 9, "disagree": 0, "too_close_to_tell": 1}, "mean_difference": -26.8, "mean_absolute_difference_as_percent_of_the_mean_size": 12.7, "mean_absolute_difference_in_changes_between_members_as_percent_of_their_mean_size": 20.4}, "r²SCAN against HSE06": {"on_each_member's_sign": {"agree": 5, "disagree": 0}, "on_each_pair's_order": {"agree": 10, "disagree": 0}, "mean_difference": 40.9, "mean_absolute_difference_as_percent_of_the_mean_size": 20.7, "mean_absolute_difference_in_changes_between_members_as_percent_of_their_mean_size": 36.8}, "PBEsol against HSE06": {"on_each_member's_sign": {"agree": 5, "disagree": 0}, "on_each_pair's_order": {"agree": 10, "disagree": 0}, "mean_difference": 105.0, "mean_absolute_difference_as_percent_of_the_mean_size": 49.6, "mean_absolute_difference_in_changes_between_members_as_percent_of_their_mean_size": 60.9}}}]}